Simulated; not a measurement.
{"title": "Ordered monolayers of R–PO(OH)₂ (R = dodecyl) on bare NiAl(110)", "method": "Plane-wave PAW DFT in VASP 6.6.1, at 0 K with no vibrations. rev-vdW-DF2 relaxed the structures, and r²SCAN+rVV10, optB88-vdW and BEEF-vdW are single points on those. The three vdW-DFs use VASP's recommended PAW datasets at 500 eV, and r²SCAN+rVV10 harder ones at 600 eV. The single points have real-space projectors, a dipole correction and on a metal a finer mesh of k-points than the relaxations. Smearing is Gaussian, of 0.15 eV on a metal and otherwise 0.03, and energies are extrapolated to none. At each density, rigid molecules with extended chains were packed from random starts, the learned potential PET-MAD-S with D3 relaxed and varied the best of those, and DFT relaxed the lowest few. The free molecule is the lowest of up to four conformers, with its chain extended. A second search on the potential began from the lowest arrangements of the heads and their protons that it had found with ethyl tails.", "known_errors": "This kind of calculation missed our marks against measured monolayers, each of which was compared at its measured density, or else at the one with the lowest energy per molecule. For 33 layers the change of work function was off by 0.5 to 0.6 eV (69 to 87%, by the functional), mostly too negative, which is about as poor as guessing one value. Only 8 of those were measured from a clean face, and there rev-vdW-DF2 was off by 0.4 eV (56%). The tilts of 22 were off by 23° (109%), mostly too large. The thicknesses of 13 were off by 18%, and the densities of 18 by 19%, both mostly too small. The energies are unchecked. A second, harder search of 55 random layers found a packing over 0.1 eV lower for 3 of them, by up to 0.3 eV (16%). It moved their changes of work function, which depend strongly on the packing, by about 0.14 eV (12%) on average, and by up to 1.6 eV. Finer k-points moved 16 layers' energies by at most 0.02 eV (0.3% on average). The layer is a perfect crystal with at most three molecules in its cell, on a flat face. So small a cell can space the heads unevenly, which overstates a layer's crowding. A real layer has disordered chains, domains and pinholes, and may rebuild the face, as thiolates do on Cu, Ag and Au by binding adatoms. The search started from the stated form of the head, with acidic protons free to move, so another form may be lower. No barrier to forming the layer, or to its falling apart, was calculated. The energies leave out the entropy that a gas loses on binding, and any solvent, so they don't by themselves say which density forms. ", "face": {"name": "bare NiAl(110)", "made": "The slab was cut from the bulk crystal, with 4 atomic layers. The lowest 2 are held at the bulk's places. It keeps the lattice constants of r²SCAN+rVV10, and was relaxed again in each layer's own cell."}, "molecule": {"formula": "C₁₂H₂₇O₃P", "smiles": "OP(=O)(O)CCCCCCCCCCCC", "R": "dodecyl"}, "equation": "R–PO(OH)₂ → RPO₃H* + ½ H₂", "notation": "* marks what is on the face, and a negative energy is downhill from the clean face and the gas. A tilt is from the face's normal, and the thickness runs from the clean face's highest atom to each molecule's highest, both other than H, and is averaged over the cell's molecules. The change of work function is that of the vacuum level over the face, against that under the slab.", "layers": [{"molecules_per_nm²": 4.33, "area_per_molecule_Å²": 23.1, "molecules_in_the_cell": 1, "k_points": "9×9", "energy_of_the_equation_per_molecule_eV": {"rev-vdW-DF2": -3.28, "r²SCAN+rVV10": -3.32, "optB88-vdW": -3.86, "BEEF-vdW": -2.88}, "energy_per_area_in_rev-vdW-DF2_eV_per_nm²": -14.2, "change_of_work_function_eV": {"rev-vdW-DF2": -1.91, "r²SCAN+rVV10": -2.03, "optB88-vdW": -1.9, "BEEF-vdW": -1.86}, "work_function_of_the_clean_slab_eV": {"rev-vdW-DF2": 4.95, "r²SCAN+rVV10": 4.9, "optB88-vdW": 4.92, "BEEF-vdW": 4.93}, "tilt_of_each_tail_degrees": [38], "thickness_Å": 15.5, "gauche_bonds_within_the_cell's_tails": 0, "each_molecule's_bonds_to_the_face_Å": ["O–Al 1.88, O–Al 1.91"], "packings_relaxed_with_the_potential": 240, "DFT's_other_packings_above_it_eV_per_molecule": [0.0, 0.03]}, {"molecules_per_nm²": 3.46, "area_per_molecule_Å²": 28.9, "molecules_in_the_cell": 2, "k_points": "4×8", "energy_of_the_equation_per_molecule_eV": {"rev-vdW-DF2": -3.18, "r²SCAN+rVV10": -3.19, "optB88-vdW": -3.74, "BEEF-vdW": -2.85}, "energy_per_area_in_rev-vdW-DF2_eV_per_nm²": -11.0, "change_of_work_function_eV": {"rev-vdW-DF2": -1.7, "r²SCAN+rVV10": -1.79, "optB88-vdW": -1.67, "BEEF-vdW": -1.63}, "work_function_of_the_clean_slab_eV": {"rev-vdW-DF2": 4.92, "r²SCAN+rVV10": 4.87, "optB88-vdW": 4.9, "BEEF-vdW": 4.91}, "tilt_of_each_tail_degrees": [51, 50], "thickness_Å": 13.2, "gauche_bonds_within_the_cell's_tails": 0, "each_molecule's_bonds_to_the_face_Å": ["O–Al 1.85, O–Al 1.95", "O–Al 1.88, O–Al 1.91"], "packings_relaxed_with_the_potential": 239, "DFT's_other_packings_above_it_eV_per_molecule": [0.04]}], "between_the_densities": {"molecules_per_nm²_with_the_lowest_energy_per_molecule": {"rev-vdW-DF2": 4.33, "r²SCAN+rVV10": 4.33, "optB88-vdW": 4.33, "BEEF-vdW": 4.33}, "one_density_is_within_0.05_eV_of_the_lowest_in_every_method": true, "energy_of_each_added_molecule_eV": {"from 3.46 to 4.33 per nm²": {"rev-vdW-DF2": -3.7, "r²SCAN+rVV10": -3.8, "optB88-vdW": -4.4, "BEEF-vdW": -3.0}}, "note": "An added molecule's energy is a small difference between two layers, which magnifies their errors several times."}, "structure_of_one_layer": {"molecules_per_nm²": 4.33, "cell_Å": [[-2.857, 4.041, 0.0], [-2.857, -4.041, 0.0], [0.0, 0.0, 42.0]], "atoms_Å": ["Ni -2.86 2.02 1.00 held", "Al -4.29 0.00 1.00 held", "Ni 0.00 0.00 3.02 held", "Al -1.43 -2.02 3.02 held", "Ni -2.86 -2.02 5.11", "Al -1.43 -0.00 5.02", "Ni -2.87 -0.00 6.89", "Al -1.45 2.00 7.38", "Ni -2.86 -2.02 1.00 held", "Al -1.43 0.00 1.00 held", "Ni -2.86 0.00 3.02 held", "Al -1.43 2.02 3.02 held", "Ni -2.86 2.02 5.06", "Al -4.29 -0.00 5.01", "Ni 0.01 -0.01 6.89", "Al -1.41 -2.02 7.37", "O -4.14 -2.08 9.28", "P -2.85 -1.74 10.06", "O -1.57 -2.00 9.25", "O -2.86 -0.24 10.60", "C -2.82 -2.71 11.57", "C -1.68 -2.37 12.53", "C -1.54 -3.44 13.62", "C -0.35 -3.21 14.55", "C -0.23 -4.29 15.62", "C 0.96 -4.12 16.56", "C 1.06 -5.22 17.61", "C 2.24 -5.05 18.57", "C 2.32 -6.15 19.63", "C 3.48 -5.96 20.60", "C 3.58 -7.07 21.66", "C 4.72 -6.85 22.65", "H -2.62 0.46 9.93", "H -3.81 -2.61 12.05", "H -2.75 -3.76 11.22", "H -1.86 -1.38 12.98", "H -0.73 -2.30 11.97", "H -1.43 -4.43 13.13", "H -2.47 -3.49 14.21", "H -0.43 -2.22 15.03", "H 0.58 -3.18 13.95", "H -0.16 -5.29 15.13", "H -1.16 -4.32 16.22", "H 0.90 -3.13 17.06", "H 1.90 -4.10 15.96", "H 1.13 -6.21 17.11", "H 0.12 -5.25 18.19", "H 2.16 -4.07 19.07", "H 3.18 -5.02 17.99", "H 2.41 -7.14 19.13", "H 1.37 -6.19 20.19", "H 3.38 -4.98 21.11", "H 4.43 -5.91 20.04", "H 2.62 -7.13 22.21", "H 3.70 -8.04 21.15", "H 4.79 -7.66 23.39", "H 4.59 -5.90 23.20", "H 5.69 -6.79 22.12"]}, "run_times": ["rev-vdW-DF2 relaxation of a molecule in VASP, with the learned potential PET-MAD-S choosing the steps, 4 runs (43 atoms): 391 to 605 s each on 32 vCPUs (AMD EPYC, Intel Xeon).", "single points of a molecule in VASP, in rev-vdW-DF2, optB88-vdW, BEEF-vdW (43 atoms): 412 s on 32 vCPUs (AMD EPYC).", "single points of a molecule in VASP, in r²SCAN+rVV10 (43 atoms): 683 s on 32 vCPUs (AMD EPYC).", "rev-vdW-DF2 relaxation of a molecule in VASP, with the learned potential PET-MAD-S choosing the steps (2 atoms): 160 s on 8 vCPUs (AMD EPYC).", "single points of a molecule in VASP, in rev-vdW-DF2, optB88-vdW, BEEF-vdW (2 atoms): 206 s on 8 vCPUs (AMD EPYC).", "single points of a molecule in VASP, in r²SCAN+rVV10 (2 atoms): 183 s on 8 vCPUs (AMD EPYC).", "search over packings with the learned potential PET-MAD-S and D3, 6 runs (28 to 58 atoms): 112 to 437 s each on 16 vCPUs (AMD EPYC, Intel Xeon).", "rev-vdW-DF2 relaxation in VASP, with the learned potential PET-MAD-S choosing the steps, 7 runs (58 to 124 atoms): 1,273 to 5,209 s each on 32 vCPUs (AMD EPYC, Intel Xeon).", "rev-vdW-DF2 relaxation in VASP, with the learned potential PET-MAD-S choosing the steps, 5 runs (16 to 40 atoms): 409 to 1,402 s each on 16 vCPUs (AMD EPYC, Intel Xeon).", "single points in VASP, in rev-vdW-DF2, optB88-vdW, BEEF-vdW, 2 runs (58 to 124 atoms): 1,471 to 4,187 s each on 32 vCPUs (AMD EPYC, Intel Xeon).", "single points in VASP, in r²SCAN+rVV10, 4 runs (16 to 124 atoms): 2,711 to 12,001 s each on 32 vCPUs (AMD EPYC, Intel Xeon).", "single points in VASP, in rev-vdW-DF2, with spin, 2 runs (58 to 124 atoms): 609 to 1,713 s each on 32 vCPUs (AMD EPYC, Intel Xeon).", "single points in VASP, in rev-vdW-DF2, optB88-vdW, BEEF-vdW, 2 runs (16 to 40 atoms): 1,875 to 2,789 s each on 16 vCPUs (AMD EPYC).", "search over packings with the learned potential PET-MAD-S and D3, 6 runs (64 to 124 atoms): 327 to 774 s each on 32 vCPUs (AMD EPYC, Intel Xeon)."]}